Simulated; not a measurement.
{"material": "I4₁md NbP(101) on C2/m SrBi₂O₄(100)", "family": "metals on semiconductors and insulators", "design": {"substrate": "SrBi2O4", "film": "NbP", "fit": 1}, "method": "One abrupt interface between two stoichiometric slabs in vacuum, at 0 K, with the film strained to the substrate. Indices are on the axes of each space group's standard setting. Each crystal was relaxed beforehand in r²SCAN+rVV10 in VASP. The learned potential PET-MAD ranked its faces and endings, and with D3 chose the arrangement, and but for magnetic metals and some other magnets set the film's thinning and inner displacements and each slab's far face, which DFT holds as they are. r²SCAN+rVV10 in our DFT code (PAW, 480 eV, dipole correction) relaxed up to 6 Å on each side of the interface, and the same atoms of each slab alone, for up to three pairs of endings. The values are those of the pair with the highest work of separation less the cost of its two cuts, which is the potential's less what the bare slabs gain in DFT. Band edges are those of the unstrained bulk crystals in HSE06, plus any spin–orbit shift from r²SCAN in VASP, lined up by the atoms' potentials in each slab's middle, and followed to the interface along any field there.", "check_against_measurements": {"summary": "The barriers were compared with published measurements on 249 pairs, whatever face was measured and with a pair's two barriers related by its measured gap, and were 0.45 eV off for electrons and 0.53 for holes (root mean square), with the largest misses on wide gaps. Their differences between two substrates under one metal beat predicting none, though for electrons only narrowly without the gaps of over 5 eV, but those between two metals on one substrate didn't: they were 0.44 eV off against 0.38, though 70% of those measured at 0.2 eV or more had the right sign. The works were compared with those of 62 pairs, mostly from liquid drops on ceramics or glass and then raised by 28% (the median by which the solid metals' calculated surface energies exceed their liquids' measured surface tensions), and were 0.76 J/m² too high on average, most of all on nitrides, SiC and diamond, and their differences were worse than predicting none (1.04 against 0.54 J/m²). The dipole is unchecked. Where two metals' barriers were calculated to differ by 0.65 eV or more, the measured difference was typically a third of that, so a ranking of metals is the calculation's, and may not hold in real contacts. The 25 electron barriers that were calculated at 0.6 eV or less, with 1.5 eV or more for holes, were 0.5 eV too low on average. About a fifth of the library was added after this comparison: most of its magnets, ordered alloys and semimetals, every crystal of over 24 atoms, and those with Pr, Nd or a noble gas. Eleven electron barriers with those metals, seven of them Cr's, were then 0.77 eV off, or 0.43 without Cr on BN, which was 2.2 eV too low. Three more were stopped unfinished.", "properties": {"electron barrier": {"bar": "missed, with an error in a change of substrate of 0.63 eV, against a bar of 0.40 and 1.31 for predicting no change", "least_change_taken_as_resolved": "0.65 eV"}, "hole barrier": {"bar": "missed, with an error in a change of substrate of 0.80 eV, against a bar of 0.40 and 1.71 for predicting no change", "least_change_taken_as_resolved": "0.8 eV"}}, "failed": {"a barrier's change between two metals on one substrate": "an error of 0.44 eV, against a bar of 0.40 and 0.38 for predicting no change", "work of separation": "an error in a change of 1.04 J/m², against a bar of 0.45 and 0.54 for predicting no change"}}, "known_limit": "Against measurements of liquid metals on crystals with a gap, this method's works of separation did worse than predicting no change. They are those of ideal, clean faces, and can be many times the measured ones, above all on diamond, SiC and nitrides. Our DFT code often warns that a k-mesh, which is shifted off Γ, lacks the crystal's symmetry. For 107 bulk crystals with that warning, the HSE06 gaps were within 0.1 eV of VASP's. Its effect on the slabs is untested.", "warnings": ["Nothing tests how far the two crystals would react in time, or whether this interface could be grown. Other faces, endings or oxygen contents can give very different values."], "caution": "Some of these results are doubtful; see the notes after them.", "substrate": {"formula": "SrBi2O4", "space_group": "C2/m", "lattice_lengths_A": [19.207, 4.337, 6.036], "face": "(100)", "cells_in_the_ending": 1, "outer_planes_before_relaxing": "BiO₂, Bi at 0.4 Å, O at 1.9 Å, O at 2.5 Å", "on_the_relaxed_bare_face": "each element's outermost atom lies at a depth of 0.0 Å for Bi, 0.3 Å for O and 3.1 Å for Sr", "hse06_gap_eV": 3.53, "r2scan_rvv10_gap_without_spin_orbit_coupling_eV": 2.99, "spin_orbit_coupling_included": true, "bare_ionisation_energy_eV": 5.39, "bare_electron_affinity_eV": 1.85}, "film": {"formula": "NbP", "space_group": "I4_1md", "lattice_lengths_A": [3.334, 3.334, 11.399], "face": "(101)", "cells_in_the_ending": 1, "outer_planes_before_relaxing": "P, Nb at 0.5 Å, Nb at 1.3 Å, P at 2.4 Å", "on_the_relaxed_bare_face": "each element's outermost atom lies at a depth of 0.0 Å for P and 0.5 Å for Nb", "note": "The lattice lengths are the unstrained crystal's, and the bare levels the strained film's.", "bare_work_function_eV": 4.53}, "fit": "5 cells of NbP(101) on 4 of SrBi₂O₄(100), with [15-1] along [021], in 104.7 Å² and 192 atoms; the film is strained by +4.1% and +1.6% in the plane and −2.0% along its normal", "values": {"electron_barrier_eV": 0.82, "hole_barrier_eV": 2.71, "work_of_separation_J_per_m2": 1.09, "shortest_distance_across_A": 1.81, "interface_dipole_eV": 1.86}, "standard_errors": {}, "definitions": {"electron_barrier_eV": "The substrate's conduction edge less the Fermi level.", "hole_barrier_eV": "The Fermi level less the substrate's valence edge.", "work_of_separation_J_per_m2": "The energy to part the interface into two relaxed slabs, with the film still strained.", "shortest_distance_across_A": "The shortest distance between an atom of the substrate and one of the film.", "interface_dipole_eV": "How far joining raises the film's levels against the substrate's, from where a common vacuum level puts them."}, "search": ["the learned potential PET-MAD, with D3's dispersion, relaxed 32 placings of 2 pairs of endings, and has a work of separation of 0.94 J/m² for this one", "SrBi₂O₄ ends, before relaxing and in one cell of its face, in BiO₂, Bi at 0.4 Å, O at 1.9 Å, O at 2.5 Å", "NbP ends, before relaxing and in one cell of its face, in P, Nb at 0.5 Å, Nb at 1.3 Å, P at 2.4 Å"], "other_endings": ["in the same DFT with NbP ending in P, P at 0.8 Å, Nb at 1.3 Å, Nb at 2.1 Å, which ranks 0.55 J/m² behind: electron barrier 1.68 eV, hole barrier 1.85 eV, dipole +1.91 eV and work of separation 0.71 J/m², with a bare work function of 5.45 eV for NbP and P–O nearest across (its joined cell's furthest atom, of O, moved 2.05 Å; less sure, for a rearranged joined cell and the start of a reaction or of mixing)"], "bonding": "shortest distance across 1.81 Å (Nb–O, the film's atom first); contacts within 1.17 times their covalent radii and 0.7 Å of both atoms' shortest: Nb–O 2.9 per nm² at 1.81–1.84 Å, P–Bi 1.0 per nm² at 2.66 Å, Nb–Bi 1.9 per nm² at 2.86–3.18 Å", "structure": {"cell_A": [[8.675, 6.036, 0.0], [-8.675, 6.036, 0.0], [0.0, 0.0, 44.8]], "symbols": "Bi O O Bi O O Sr Sr O O Bi O O Bi Bi O O Bi O O Sr Sr O O Bi O O Bi Bi O O Bi O O Sr Sr O O Bi O O Bi Bi O O Bi O O Sr Sr O O Bi O O Bi Bi O O Bi O O Sr Sr O O Bi O O Bi Bi O O Bi O O Sr Sr O O Bi O O Bi Bi O O Bi O O Sr Sr O O Bi O O Bi Bi O O Bi O O Sr Sr O O Bi O O Bi P Nb Nb P P Nb Nb P P Nb Nb P P Nb Nb P P Nb Nb P P Nb Nb P P Nb Nb P P Nb Nb P P Nb Nb P P Nb Nb P P Nb Nb P P Nb Nb P P Nb Nb P P Nb Nb P P Nb Nb P P Nb Nb P P Nb Nb P P Nb Nb P P Nb Nb P P Nb Nb P", "substrate_atoms": 112, "positions_from_the_learned_potential_A": [[-2.17, 9.14, 7.26], [4.34, 3.73, 7.56], [6.51, 5.21, 7.6], [4.34, 5.89, 7.69], [-2.17, 8.42, 9.16], [0.0, 11.88, 9.7], [4.34, 3.43, 10.32], [-2.17, 6.59, 10.84], [-2.17, 10.22, 11.47], [-4.34, 7.63, 12.01], [-2.17, 10.15, 13.48], [4.34, 4.8, 13.63], [-2.17, 6.28, 13.64], [-0.0, 6.93, 13.92], [4.34, 3.79, 16.81], [-2.17, 10.47, 17.1], [4.34, 5.92, 17.1], [-2.17, 6.6, 17.25], [-0.0, 9.12, 18.73], [-2.17, 6.61, 19.28], [-2.17, 10.06, 19.85], [-4.31, 7.28, 20.39], [4.37, 4.82, 20.94], [-2.22, 8.35, 21.85], [0.41, 10.41, 22.87], [6.49, 5.65, 24.4], [-4.08, 6.17, 24.51], [-2.18, 7.39, 23.71], [2.17, 3.1, 7.26], [0.0, 3.73, 7.56], [2.17, 5.21, 7.6], [-0.0, 5.89, 7.69], [2.17, 2.38, 9.16], [4.34, 5.84, 9.7], [0.0, 3.43, 10.32], [-6.5, 6.59, 10.84], [2.17, 4.19, 11.47], [0.0, 1.6, 12.01], [2.17, 4.11, 13.48], [0.0, 4.8, 13.63], [-6.51, 6.28, 13.64], [-4.34, 6.93, 13.92], [0.0, 3.79, 16.81], [2.17, 4.43, 17.1], [0.0, 5.92, 17.1], [-6.51, 6.6, 17.25], [4.34, 3.08, 18.73], [-6.52, 6.58, 19.3], [2.16, 4.16, 19.8], [-0.11, 1.17, 20.38], [0.02, 4.9, 20.91], [2.82, 2.56, 22.17], [3.92, 4.35, 22.86], [2.0, 5.42, 22.78], [0.06, 1.16, 22.97], [-6.69, 7.33, 23.82], [2.17, 9.14, 7.26], [0.0, 9.77, 7.56], [-6.5, 5.21, 7.6], [-0.0, 11.93, 7.69], [2.17, 8.42, 9.16], [-4.34, 5.84, 9.7], [0.0, 9.46, 10.32], [2.17, 6.59, 10.84], [2.17, 10.22, 11.47], [0.0, 7.63, 12.01], [2.17, 10.15, 13.48], [0.0, 10.83, 13.63], [2.17, 6.28, 13.64], [4.34, 6.93, 13.92], [0.0, 9.82, 16.81], [2.17, 10.47, 17.1], [0.0, 11.95, 17.1], [2.17, 6.6, 17.25], [-4.34, 3.08, 18.73], [2.18, 6.59, 19.3], [2.17, 10.2, 19.8], [-0.03, 7.28, 20.39], [-0.04, 10.84, 20.95], [1.49, 8.58, 22.19], [-4.23, 4.46, 22.89], [-6.33, 5.42, 22.77], [-0.26, 6.16, 24.52], [2.35, 7.34, 23.82], [-2.17, 3.1, 7.26], [-4.33, 3.73, 7.56], [-2.17, 5.21, 7.6], [-4.34, 5.89, 7.69], [-2.17, 2.38, 9.16], [0.0, 5.84, 9.7], [-4.34, 3.43, 10.32], [6.51, 6.59, 10.84], [-2.17, 4.19, 11.47], [4.34, 7.63, 12.01], [-2.17, 4.11, 13.48], [-4.34, 4.8, 13.63], [6.51, 6.28, 13.64], [-0.0, 0.89, 13.92], [-4.34, 3.79, 16.81], [-2.17, 4.43, 17.1], [-4.34, 5.92, 17.1], [6.51, 6.6, 17.25], [-0.0, 3.08, 18.73], [6.51, 6.44, 19.27], [-2.17, 4.17, 19.82], [4.45, 7.21, 20.38], [-4.36, 4.89, 20.91], [-2.16, 2.37, 21.51], [-0.11, 4.47, 22.89], [-2.16, 5.48, 22.68], [4.27, 7.25, 22.97], [-2.16, 1.68, 23.5], [-0.45, 9.26, 37.54], [-2.17, 5.31, 36.36], [-2.18, 8.7, 35.75], [-0.44, 6.79, 35.3], [-0.44, 10.02, 34.37], [-2.18, 6.35, 33.4], [-2.18, 9.57, 32.57], [-0.44, 7.72, 32.1], [-0.44, 10.98, 31.29], [-2.18, 7.28, 30.26], [-2.18, 10.52, 29.47], [-0.44, 8.67, 29.0], [-2.18, 5.89, 28.1], [-2.18, 8.27, 27.2], [-0.36, 5.39, 26.3], [-0.4, 9.53, 25.95], [3.02, 9.26, 37.54], [1.3, 5.31, 36.36], [1.29, 8.7, 35.75], [3.03, 6.79, 35.3], [-5.65, 3.98, 34.37], [1.29, 6.35, 33.4], [1.29, 9.57, 32.57], [3.03, 7.72, 32.1], [-5.65, 4.94, 31.29], [1.29, 7.28, 30.26], [1.29, 10.53, 29.43], [3.05, 8.68, 29.0], [1.27, 5.91, 28.15], [1.32, 8.27, 27.22], [3.04, 5.3, 26.52], [3.03, 9.62, 25.91], [-2.18, 3.23, 37.54], [4.76, 5.31, 36.36], [4.76, 8.7, 35.75], [6.5, 6.79, 35.3], [-2.18, 3.98, 34.37], [4.76, 6.35, 33.4], [-3.91, 3.53, 32.57], [-2.18, 1.69, 32.1], [-2.18, 4.94, 31.29], [4.78, 7.28, 30.26], [-3.91, 4.49, 29.46], [-2.18, 2.65, 28.97], [4.82, 5.91, 28.13], [4.75, 8.28, 27.18], [6.49, 5.25, 26.21], [-2.18, 3.65, 25.95], [-3.92, 9.26, 37.54], [-5.64, 5.31, 36.36], [3.03, 2.66, 35.75], [-3.91, 6.79, 35.3], [4.76, 3.98, 34.37], [-5.65, 6.35, 33.4], [3.03, 3.53, 32.57], [-3.91, 7.72, 32.1], [4.76, 4.94, 31.29], [-5.65, 7.29, 30.27], [3.03, 4.5, 29.43], [-3.91, 8.67, 29.0], [-5.62, 5.91, 28.15], [3.0, 2.23, 27.22], [-3.99, 5.39, 26.3], [4.72, 3.49, 25.95], [1.29, 3.23, 37.54], [-0.44, 11.35, 36.36], [-0.44, 2.66, 35.75], [-7.38, 6.79, 35.3], [1.29, 3.98, 34.37], [-0.44, 0.31, 33.4], [-0.44, 3.53, 32.57], [1.29, 1.69, 32.1], [1.29, 4.94, 31.29], [-0.46, 1.25, 30.26], [-0.45, 4.49, 29.46], [1.27, 2.64, 29.0], [8.18, 5.91, 28.12], [-0.43, 2.24, 27.18], [-7.38, 5.3, 26.52], [1.3, 3.58, 25.91]], "relaxed_positions_A": [[-2.17, 9.14, 7.26], [4.34, 3.73, 7.56], [6.51, 5.21, 7.6], [4.34, 5.89, 7.69], [-2.17, 8.42, 9.16], [0.0, 11.88, 9.7], [4.34, 3.43, 10.32], [-2.17, 6.59, 10.84], [-2.17, 10.22, 11.47], [-4.34, 7.63, 12.01], [-2.17, 10.15, 13.48], [4.34, 4.8, 13.63], [-2.17, 6.28, 13.64], [0.0, 6.93, 13.92], [4.34, 3.79, 16.81], [-2.17, 10.47, 17.1], [4.34, 5.92, 17.1], [-2.17, 6.6, 17.25], [0.0, 9.12, 18.73], [-2.18, 6.6, 19.28], [-2.18, 10.15, 19.89], [-4.43, 7.24, 20.38], [4.47, 5.02, 21.11], [-3.0, 8.6, 22.07], [-0.02, 10.89, 23.04], [6.6, 5.67, 24.79], [-3.49, 6.04, 24.84], [-1.89, 7.59, 23.64], [2.17, 3.1, 7.26], [0.0, 3.73, 7.56], [2.17, 5.21, 7.6], [-0.0, 5.89, 7.69], [2.17, 2.38, 9.16], [4.34, 5.84, 9.7], [0.0, 3.43, 10.32], [-6.5, 6.59, 10.84], [2.17, 4.19, 11.47], [0.0, 1.6, 12.01], [2.17, 4.11, 13.48], [0.0, 4.8, 13.63], [-6.51, 6.28, 13.64], [-4.34, 6.93, 13.92], [0.0, 3.79, 16.81], [2.17, 4.43, 17.1], [0.0, 5.92, 17.1], [-6.51, 6.6, 17.25], [4.34, 3.08, 18.73], [-6.58, 6.55, 19.27], [2.21, 4.15, 19.79], [-0.04, 1.35, 20.48], [0.0, 4.43, 20.84], [2.68, 2.69, 21.66], [3.99, 3.85, 22.73], [1.66, 5.79, 22.54], [-0.41, 1.08, 22.99], [-6.83, 7.32, 24.79], [2.17, 9.14, 7.26], [0.0, 9.77, 7.56], [-6.5, 5.21, 7.6], [-0.0, 11.93, 7.69], [2.17, 8.42, 9.16], [-4.34, 5.84, 9.7], [0.0, 9.46, 10.32], [2.17, 6.59, 10.84], [2.17, 10.22, 11.47], [0.0, 7.63, 12.01], [2.17, 10.15, 13.48], [0.0, 10.83, 13.63], [2.17, 6.28, 13.64], [4.34, 6.93, 13.92], [0.0, 9.82, 16.81], [2.17, 10.47, 17.1], [0.0, 11.95, 17.1], [2.17, 6.6, 17.25], [-4.34, 3.08, 18.73], [2.15, 6.59, 19.28], [2.04, 10.18, 19.92], [-0.02, 7.0, 20.42], [-0.12, 10.98, 21.0], [0.03, 8.31, 22.66], [-4.69, 4.22, 22.85], [-6.6, 5.18, 22.99], [-0.12, 6.19, 24.96], [1.77, 7.58, 23.61], [-2.17, 3.1, 7.26], [-4.33, 3.73, 7.56], [-2.17, 5.21, 7.6], [-4.34, 5.89, 7.69], [-2.17, 2.38, 9.16], [0.0, 5.84, 9.7], [-4.34, 3.43, 10.32], [6.51, 6.59, 10.84], [-2.17, 4.19, 11.47], [4.34, 7.63, 12.01], [-2.17, 4.11, 13.48], [-4.34, 4.8, 13.63], [6.51, 6.28, 13.64], [0.0, 0.89, 13.92], [-4.34, 3.79, 16.81], [-2.17, 4.43, 17.1], [-4.34, 5.92, 17.1], [6.51, 6.6, 17.25], [0.0, 3.08, 18.73], [6.53, 6.54, 19.27], [-2.29, 4.16, 19.9], [4.37, 7.27, 20.37], [-4.47, 4.93, 20.98], [-2.53, 2.56, 21.72], [-0.04, 4.5, 22.86], [-1.58, 5.94, 22.4], [2.9, 8.52, 22.04], [-2.3, 1.69, 23.62], [-0.19, 9.19, 37.82], [-1.92, 5.24, 36.65], [-1.92, 8.62, 36.03], [-0.19, 6.72, 35.58], [-0.19, 9.94, 34.65], [-1.92, 6.27, 33.69], [-1.92, 9.49, 32.86], [-0.19, 7.65, 32.38], [-0.19, 10.9, 31.57], [-1.93, 7.18, 30.53], [-1.92, 10.44, 29.75], [-0.19, 8.6, 29.28], [-1.95, 5.79, 28.35], [-1.92, 8.2, 27.47], [-0.19, 5.29, 26.56], [-0.15, 9.47, 26.19], [3.28, 9.19, 37.82], [1.55, 5.24, 36.65], [1.55, 8.62, 36.03], [3.28, 6.72, 35.58], [-5.39, 3.91, 34.65], [1.55, 6.27, 33.69], [1.55, 9.49, 32.86], [3.28, 7.65, 32.38], [-5.39, 4.87, 31.57], [1.55, 7.19, 30.54], [1.55, 10.45, 29.75], [3.3, 8.6, 29.27], [1.51, 5.82, 28.4], [1.56, 8.2, 27.51], [3.34, 5.19, 26.78], [3.3, 9.48, 26.16], [-1.93, 3.15, 37.82], [5.02, 5.24, 36.65], [5.02, 8.62, 36.03], [6.75, 6.72, 35.58], [-1.92, 3.91, 34.65], [5.02, 6.27, 33.69], [-3.66, 3.46, 32.86], [-1.92, 1.61, 32.38], [-1.92, 4.87, 31.57], [5.03, 7.19, 30.54], [-3.65, 4.4, 29.74], [-1.91, 2.55, 29.23], [5.07, 5.81, 28.43], [4.99, 8.16, 27.44], [6.7, 5.18, 26.54], [-1.89, 3.39, 26.06], [-3.66, 9.19, 37.82], [-5.39, 5.24, 36.65], [3.28, 2.58, 36.03], [-3.66, 6.72, 35.58], [5.02, 3.91, 34.65], [-5.39, 6.27, 33.69], [3.28, 3.46, 32.86], [-3.66, 7.65, 32.38], [5.02, 4.87, 31.57], [-5.39, 7.19, 30.54], [3.28, 4.43, 29.73], [-3.65, 8.6, 29.29], [-5.37, 5.81, 28.42], [3.27, 2.14, 27.51], [-3.67, 5.29, 26.47], [4.97, 3.39, 26.18], [1.54, 3.15, 37.82], [-0.18, 11.27, 36.65], [-0.19, 2.58, 36.03], [-7.13, 6.72, 35.58], [1.55, 3.91, 34.65], [-0.19, 0.24, 33.69], [-0.19, 3.46, 32.86], [1.55, 1.61, 32.38], [1.55, 4.87, 31.57], [-0.19, 1.16, 30.53], [-0.2, 4.4, 29.73], [1.52, 2.57, 29.27], [8.48, 5.8, 28.39], [-0.14, 2.11, 27.41], [-7.09, 5.23, 26.72], [1.57, 3.54, 26.18]], "largest_force_eV_per_A": 0.07}, "notes_on_the_results": {"warnings": ["The joined cell has rearranged, moving an atom of O in SrBi₂O₄ by 2.4 Å, and another search could end elsewhere.", "The crystals have begun to react or mix, and the values include that. These atoms have lost at least half of their shortest bonds to their own crystal, and are bonded to the other: 2 O of SrBi₂O₄ (from Bi to Nb) and 1 Bi of SrBi₂O₄ (from O to P)."]}, "run_times": ["structure search with the learned potential PET-MAD and D3 (192 atoms): 344 s on 16 vCPUs (Intel Xeon).", "r²SCAN+rVV10 potentials and edges of a bulk crystal in our DFT code (14 atoms): 9 s on 16 vCPUs (AMD EPYC).", "HSE06 band edges of a bulk crystal in our DFT code (14 atoms): 13 s on 16 vCPUs (AMD EPYC).", "r²SCAN+rVV10 relaxation of a slab in our DFT code, 5 runs (80 to 192 atoms): 79 to 1,097 s each on 16 vCPUs (Intel Xeon).", "r²SCAN+rVV10 single point of a slab in our DFT code, 2 runs (192 atoms): 337 to 566 s each on 60 vCPUs (Intel Xeon).", "r²SCAN+rVV10 single point of a slab in our DFT code, 3 runs (80 to 112 atoms): 44 to 128 s each on 16 vCPUs (Intel Xeon)."]}